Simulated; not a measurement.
{"subject": "Segregation of F to the Σ5 (310)[001] symmetric tilt boundary of Cu (fcc)", "series": ["Guests at the Σ5 (310)[001] symmetric tilt boundary of Cu (fcc), in which the guest changes", "F at the grain boundaries of Cu (fcc), in which the boundary changes", "F at the Σ5 (310)[001] symmetric tilt boundary of fcc metals, in which the host changes"], "method": "Plane-wave PAW r²SCAN, at a cutoff of 570 eV, with no spin–orbit coupling, zero-point energy or entropy. The periodic cell has 160 sites and one guest for every 0.81 nm² of the boundary, 9.1 Å from its images. Its size is fixed, and its second boundary, whose atoms are held, is 11.6 Å away. The learned potential PET-MAD proposed forms at the boundary from 54 starts. r²SCAN relaxed 8 of those forms, mostly the likeliest to be lowest. The perfect crystal, in a cell of 108 sites, was searched likewise. The starts had the guest both on sites and in holes, and an atom that it replaces goes to the perfect crystal. A guest beside a vacancy wasn't tried, and a large one may lie lower there. Relaxations ran to 0.015 eV/Å, looser than the program's default, on 4 k-points with a Gaussian smearing of 0.25 eV. Each energy is a single point on 32 k-points, at a smearing of 0.15 eV, with a search for lower electronic states, extrapolated to no smearing. In those the program solves a few k-points and interpolates to the rest, which isn't its default, and the search's trials take a coarser mesh. The other cells' meshes are about as dense. The other methods are such single points on r²SCAN's lowest structures, scaled to their own volume of Cu: PBEsol (510 eV, lengths × 0.9964) and RPBE (510 eV, lengths × 1.0269). Neighbours are an element's atoms up to 1.25 times as far as its nearest. A segregation energy is a form's energy less that of the guest's lowest form in the perfect crystal, so a negative one means that the boundary binds it. Whether the guest would dissolve or precipitate isn't tested.", "known_errors": "In our tests on 14 cases in metals, twice the area moved the lowest segregation energy by 0.04 eV on average (6% of the mean size, and at most 0.20 eV), and the change in the work of separation by 0.05 eV on average (5% of the mean size, and at most 0.39 eV). Harder searches on other potentials found a form over 0.05 eV lower, in the bulk or at the boundary, in none of 40 random cases, and on the faces in 1 of 40.", "lab_check": "This sort missed its lab check, of segregation energies in metals. Differences between guests' enthalpies in one metal were off by 0.43 eV, or 139% of their measured size. The median of three of our higher-energy boundaries stood for a polycrystal. Ours is the lowest site's energy at 0 K, while a measurement is made hot, and averages over many sites.", "clean_boundary": {"method": "r²SCAN", "crystal": "fcc", "sigma": 5, "disorientation_deg": 36.87, "energy_J_m2": 0.972, "excess_volume_A": 0.33, "work_of_separation_J_m2": 2.82, "roomiest_hole_radius_A": 2.03, "roomiest_hole_radius_in_the_bulk_A": 1.79, "repeat_in_coincidence_cells": 1, "found_by": "A search of 1,189 trials on interatomic potentials, ranked by the learned PET-MAD, varied the grains' slide, the boundary's number of atoms and its repeat, at the crystal's composition. r²SCAN relaxed the lowest candidates, and this is the lowest of those that ended soundly, or the simplest that ties with it."}, "in_the_perfect_crystal": [{"form": "in place of Cu", "r²SCAN": {"site_without_the_guest": {"neighbours": "12 Cu at a mean 2.53 Å", "Voronoi_volume_A3": 11.4}, "guest_off_that_site_A": 0.41, "guest_to_neighbours_A": {"Cu": [2.27, 2.3, 2.31, 2.34, 2.56, 2.56, 2.62, 2.62, 2.81, 2.83, 2.84]}, "guest_Voronoi_volume_A3": 11.7, "largest_move_of_the_host_A": 0.05, "guest_Bader_charge_e": -0.75}}, {"form": "interstitial", "r²SCAN": {"nearest_site_of_the_clean_cell_A": 1.54, "guest_to_neighbours_A": {"Cu": [1.92, 1.92, 1.93, 1.93]}, "guest_Voronoi_volume_A3": 9.8, "largest_move_of_the_host_A": 0.38, "guest_Bader_charge_e": -0.76, "above_the_lowest_eV": 0.9}}], "at_the_boundary": [{"form": "in place of Cu, 0.9 Å from the plane", "such_places_per_nm2": 9.89, "r²SCAN": {"site_without_the_guest": {"neighbours": "10 Cu at a mean 2.49 Å", "Voronoi_volume_A3": 11.9}, "guest_off_that_site_A": 0.89, "guest_to_neighbours_A": {"Cu": [2.04, 2.11, 2.19, 2.21]}, "guest_Voronoi_volume_A3": 12.5, "largest_move_of_the_host_A": 0.35, "guest_Bader_charge_e": -0.77, "segregation_energy_eV": -1.1}}, {"form": "interstitial, 0.7 Å from the plane", "such_places_per_nm2": 9.89, "r²SCAN": {"nearest_site_of_the_clean_cell_A": 1.39, "guest_to_neighbours_A": {"Cu": [1.98, 2.1, 2.11, 2.17, 2.41]}, "guest_Voronoi_volume_A3": 10.8, "largest_move_of_the_host_A": 0.66, "guest_Bader_charge_e": -0.77, "segregation_energy_eV": -0.75}}, {"form": "in place of Cu, on the plane (the tightest site)", "such_places_per_nm2": 4.95, "r²SCAN": {"site_without_the_guest": {"neighbours": "10 Cu at a mean 2.47 Å", "Voronoi_volume_A3": 11.4}, "guest_off_that_site_A": 0.78, "guest_to_neighbours_A": {"Cu": [2.13, 2.18, 2.2, 2.31, 2.34]}, "guest_Voronoi_volume_A3": 11.9, "largest_move_of_the_host_A": 0.33, "guest_Bader_charge_e": -0.78, "segregation_energy_eV": -0.66}}, {"form": "near a site of Cu, whose atom it has pushed into a hole, on the plane", "such_places_per_nm2": 4.95, "r²SCAN": {"site_without_the_guest": {"neighbours": "14 Cu at a mean 2.75 Å", "Voronoi_volume_A3": 14.1}, "guest_off_that_site_A": 0.73, "guest_to_neighbours_A": {"Cu": [2.06, 2.13, 2.13, 2.36, 2.39]}, "guest_Voronoi_volume_A3": 11.9, "largest_move_of_the_host_but_for_the_pushed_atom_A": 0.25, "guest_Bader_charge_e": -0.76, "segregation_energy_eV": -0.62}}, {"form": "in place of Cu, on the plane (the roomiest site)", "such_places_per_nm2": 4.95, "r²SCAN": {"site_without_the_guest": {"neighbours": "14 Cu at a mean 2.75 Å", "Voronoi_volume_A3": 14.1}, "guest_off_that_site_A": 0.89, "guest_to_neighbours_A": {"Cu": [2.19, 2.22, 2.26, 2.26]}, "guest_Voronoi_volume_A3": 14.2, "largest_move_of_the_host_A": 0.09, "guest_Bader_charge_e": -0.75, "segregation_energy_eV": -0.52}}], "lowest_form": {"segregation_energy_eV": {"r²SCAN": -1.1, "PBEsol": -1.02, "RPBE": -0.94}, "agreement": "The methods agree on the sign. In r²SCAN, PBEsol and RPBE the boundary binds the guest. They span 0.16 eV, or 15% of the largest."}, "cohesion": {"method": "The cell is parted at the weakest cut that was found for the clean boundary (others may be as weak) by 13 Å of vacuum, with a dipole correction, and relaxed. The change in the work of separation is the guest's energy on the faces less that in its lowest form at the boundary (Rice and Wang's measure), so a positive one strengthens it and a negative one embrittles it. This is ideal brittle parting, with no plasticity, and it matters only as far as the guest gathers there. r²SCAN relaxed 9 of the potential's forms on the faces.", "lab_check": "This sort passed its lab check, of the sign of a guest's effect on cohesion in metals. Most of those measurements are loose, and the size of the change is unchecked.", "with_the_guest_in_its_lowest_form_on_or_just_under_either_face": {"form": "1.1 Å beyond the outermost plane of a face, with one Cu site left empty 5.5 Å away", "r²SCAN": {"site_without_the_guest": {"neighbours": "6 Cu at a mean 2.46 Å"}, "guest_off_that_site_A": 5.5, "guest_to_neighbours_A": {"Cu": [2.07, 2.07, 2.09]}, "largest_move_of_the_host_A": 0.17, "guest_Bader_charge_e": -0.74, "change_in_work_function_eV": 0.28, "segregation_energy_eV": -2.77}, "change_in_work_of_separation_eV_per_guest": {"r²SCAN": -1.67, "PBEsol": -1.81, "RPBE": -1.6}, "at_this_coverage": {"r²SCAN": {"J_m2": -0.33, "percent_of_the_clean_work": -11.7}}, "agreement": "The methods agree on the sign. In r²SCAN, PBEsol and RPBE it lowers the work of separation of the boundary. They span 0.21 eV, or 12% of the largest."}, "with_the_guest_left_where_that_cut_finds_it": "the same form"}, "structure": {"about": "The lowest form at the boundary, relaxed in r²SCAN, in Å, from the guest outwards. The boundary is normal to z.", "cell": [[7.151, 5.654, 0.0], [-7.151, 5.654, 0.0], [0.0, 0.0, 23.268]], "atoms": "F 0.00 0.00 0.00; Cu -0.70 0.61 1.82; Cu 1.34 -1.18 1.11; Cu -0.67 -1.66 -1.25; Cu 1.16 0.07 -1.88; Cu 1.14 2.36 -0.70; Cu -2.55 -1.13 0.98; Cu -2.39 0.04 -1.85; Cu 2.97 0.58 -0.28; Cu -0.63 1.75 -2.41; Cu -0.63 -2.90 0.87; Cu -0.64 2.95 0.87; Cu -2.37 2.29 -0.70; Cu -0.63 -1.66 2.95; Cu 1.13 2.29 2.42; Cu 2.94 -1.65 -1.21; Cu 1.16 -3.36 -0.67; Cu -0.63 -0.53 -3.53; Cu 2.97 0.57 2.03; Cu 1.13 0.00 3.52; Cu 1.16 -2.22 -2.94; Cu 2.91 2.75 0.87; Cu -2.39 2.29 2.44; Cu -2.41 -3.35 -0.68; Cu 2.95 1.76 -2.41; Cu -4.16 0.56 -0.28; Cu -0.64 4.00 -1.27; Cu -2.38 -0.02 3.53; Cu 3.01 -2.92 0.86; Cu 1.17 -3.39 2.43; Cu -2.41 -2.22 -2.96; Cu 1.15 1.17 -4.11; Cu -0.63 1.69 4.10; Cu 2.97 -1.68 2.98; Cu 2.94 -0.53 -3.51; Cu -0.62 -3.90 -2.41; Cu -4.17 -1.65 -1.22; Cu 1.16 3.43 -2.96; Cu -4.19 0.55 2.02; Cu -2.42 -3.37 2.44; Cu 4.68 -0.99 0.86; Cu 1.21 4.66 0.85; Cu -2.41 1.16 -4.10; Cu -0.63 3.98 3.02; Cu 4.73 0.02 -1.85; Cu -2.42 3.43 -2.96; Cu -4.20 1.76 -2.41; Cu -0.63 -5.11 -0.28; Cu 1.16 -2.24 4.69; Cu -0.63 -0.57 5.26; Cu 2.93 1.73 4.16; Cu -4.22 -1.68 2.98; Cu 1.16 -1.11 -5.23; Cu -0.62 -2.80 -4.67; Cu -4.20 -0.54 -3.52; Cu -0.63 2.87 -4.67; Cu -0.63 -5.13 2.02; Cu -2.42 -2.25 4.70; Cu -0.63 -3.92 4.16; Cu -0.63 0.59 -5.80; Cu -2.42 -1.11 -5.23; Cu 1.15 3.40 4.70; Cu 4.74 0.00 3.60; Cu 2.93 -0.55 5.25; Cu 1.15 1.13 5.83; Cu -4.19 1.73 4.16; Cu 2.94 -2.79 -4.66; Cu 1.16 -4.49 -4.10; Cu 2.95 2.86 -4.67; Cu -5.98 0.01 -1.83; Cu -0.63 5.13 -3.53; Cu -2.42 3.40 4.71; Cu 4.73 1.17 -4.10; Cu -2.41 1.13 5.83; Cu 2.94 0.59 -5.79; Cu -4.19 -0.56 5.25; Cu 1.16 2.29 -6.37; Cu -5.99 -0.01 3.58; Cu -0.63 2.83 6.39; Cu -0.63 -2.81 6.41; Cu 1.16 4.55 -5.23; Cu 4.73 -1.10 -5.22; Cu 1.16 -1.13 6.96; Cu -0.63 -1.68 -6.94; Cu -4.20 0.59 -5.79; Cu -2.42 2.29 -6.37; Cu 1.16 -3.37 -6.37; Cu -0.62 5.11 5.28; Cu -2.42 -1.13 6.96; Cu 1.16 -4.50 5.84; Cu 1.16 0.00 -7.48; Cu -0.63 0.57 7.52; Cu 2.95 -2.81 6.40; Cu 2.94 2.84 6.41; Cu -2.42 -3.37 -6.37; Cu 4.73 1.15 5.84; Cu 2.94 -1.68 -6.93; Cu -0.63 -5.06 -5.79; Cu -2.42 0.00 -7.48; Cu -0.63 3.98 -6.94; Cu 2.94 0.58 7.52; Cu -0.63 1.74 -8.06; Cu -4.21 -1.68 -6.94; Cu 1.16 4.53 6.96; Cu 4.73 -1.12 6.96; Cu 1.15 2.27 8.10; Cu -4.20 0.58 7.52; Cu -2.42 2.27 8.10; Cu 2.95 1.74 -8.06; Cu 4.73 0.00 -7.47; Cu -0.63 -1.69 8.67; Cu 1.16 -3.38 8.11; Cu -0.63 -3.92 -8.06; Cu 1.16 -2.26 -8.67; Cu -0.63 -5.07 7.53; Cu -2.42 -3.38 8.11; Cu -0.63 -0.56 -9.20; Cu -4.21 1.74 -8.06; Cu -2.42 -2.26 -8.67; Cu 1.16 -0.01 9.21; Cu 2.95 -1.69 8.67; Cu 1.16 3.40 -8.66; Cu -2.42 -0.01 9.21; Cu -0.63 3.97 8.66; Cu -5.99 0.00 -7.47; Cu -2.42 3.40 -8.67; Cu 2.94 -0.56 -9.20; Cu 1.16 1.17 -9.62; Cu -4.21 -1.69 8.67; Cu -0.63 1.73 9.79; Cu -2.42 1.17 -9.62; Cu -4.21 -0.56 -9.20; Cu 4.73 -0.01 9.21; Cu 2.94 1.73 9.79; Cu -0.63 5.10 -9.20; Cu -0.63 -3.92 9.80; Cu 1.16 -4.49 -9.62; Cu 1.16 -2.26 10.40; Cu 4.73 1.17 -9.62; Cu -4.21 1.73 9.79; Cu 1.16 -1.07 -10.77; Cu -2.42 -2.26 10.40; Cu -0.63 -0.56 10.94; Cu -5.99 -0.01 9.21; Cu 1.16 3.39 10.40; Cu -2.42 -1.07 -10.77; Cu -0.63 2.75 -10.77; Cu -0.63 -2.90 -10.77; Cu -2.42 3.39 10.40; Cu 2.94 -0.56 10.94; Cu 1.16 1.17 11.35; Cu 2.94 2.75 -10.77; Cu 2.94 -2.90 -10.77; Cu -2.42 1.17 11.35; Cu -4.21 -0.56 10.94; Cu 1.16 4.59 -10.77; Cu 4.73 -1.07 -10.77; Cu -0.63 5.10 10.94; Cu 1.16 -4.49 11.35; Cu 4.73 1.17 11.35"}, "run_times": ["relaxations with the learned potential PET-MAD, which propose the guest's sites, 3 runs (108 to 160 atoms): 140 to 649 s each on 16 vCPUs (AMD EPYC, Intel Xeon).", "r²SCAN relaxation, 5 runs (108 to 109 atoms): 110 to 409 s each on 8 vCPUs (AMD EPYC).", "r²SCAN single point, with a search for lower electronic states, in the DFT code, 5 runs (108 to 161 atoms): 37 to 94 s each on one H100.", "r²SCAN single point, with a search for lower electronic states, in the DFT code, 7 runs (109 to 161 atoms): 39 to 113 s each on one H200.", "PBEsol stresses of the perfect crystal, for its lattice, in the DFT code (1 atoms): 4 s on 16 vCPUs (AMD EPYC).", "PBEsol single point, with a search for lower electronic states, in the DFT code, 3 runs (108 to 160 atoms): 25 to 36 s each on one H100.", "RPBE stresses of the perfect crystal, for its lattice, in the DFT code (1 atoms): 5 s on 16 vCPUs (AMD EPYC).", "RPBE single point, with a search for lower electronic states, in the DFT code, 4 runs (108 to 160 atoms): 25 to 36 s each on one H100.", "r²SCAN relaxation (160 atoms): 172 s on 16 vCPUs (AMD EPYC).", "r²SCAN relaxation, 15 runs (160 to 161 atoms): 10 to 37 s each on one H200.", "r²SCAN relaxation, 8 runs (160 to 161 atoms): 11 to 26 s each on one H100.", "PBEsol single point, with a search for lower electronic states, in the DFT code, 3 runs (160 atoms): 30 to 42 s each on one H200.", "RPBE single point, with a search for lower electronic states, in the DFT code, 2 runs (160 atoms): 43 to 47 s each on one H200."]}